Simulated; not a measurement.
{"series": "Pairs of N on a site of O with a defect on a site of Zr in polar Hf0.5Zr0.5O2 with its cations ordered, at the charge +1", "what_changes": "the partner", "about": "These values are gathered from the members' own records, and the series may have further members that aren't given here. A pair of members is compared in the methods that have both. The methods disagree on it if two put it in opposite orders, each by more than any stated margin, and it's otherwise too close to tell if one is within that margin. Signs are counted likewise. A percentage is null where the mean size is within the margin. Agreement between methods doesn't show that they're right.", "quantities": [{"quantity": "the relaxation volume with the Fermi level tied to the conduction band's edge, in Å³", "methods_and_checks": ["Plane-wave PAW DFT, from supercells' stresses, with each method on its own lattice. Against measurements, and as a share of their mean size, HSE06 missed the volumes of 12 dopants in Si, Ge, GaAs and diamond by 20% on average, the pressure shifts of 16 levels in Si, Ge, GaAs and InP by 19%, and the traceless dipoles of 6 defects in Si and diamond by 26%, with every clear sign right. Most of those levels' shifts are largely the band's own. No other host was checked, and so no oxide or nitride."], "members": [{"member": "Al on a site of Zr", "HSE06": 3.0, "DD-r²SCAN": 3.1, "r²SCAN": 3.1}, {"member": "La on a site of Zr", "HSE06": 19.5, "DD-r²SCAN": 19.5, "r²SCAN": 19.3}, {"member": "Y on a site of Zr", "HSE06": 13.2, "DD-r²SCAN": 13.3, "r²SCAN": 13.4}], "agreement": {"margin": 0.7, "all methods": {"on_each_member's_sign": {"agree": 3, "disagree": 0}, "on_each_pair's_order": {"agree": 3, "disagree": 0}}, "DD-r²SCAN against HSE06": {"on_each_member's_sign": {"agree": 3, "disagree": 0}, "on_each_pair's_order": {"agree": 3, "disagree": 0}, "mean_difference": 0.0667, "mean_absolute_difference_as_percent_of_the_mean_size": 0.6, "mean_absolute_difference_in_changes_between_members_as_percent_of_their_mean_size": 0.6}, "r²SCAN against HSE06": {"on_each_member's_sign": {"agree": 3, "disagree": 0}, "on_each_pair's_order": {"agree": 3, "disagree": 0}, "mean_difference": 0.0333, "mean_absolute_difference_as_percent_of_the_mean_size": 1.4, "mean_absolute_difference_in_changes_between_members_as_percent_of_their_mean_size": 2.4}}}]}